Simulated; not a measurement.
{"property": "how strain changes a point defect's energies", "host": "β-Ga2O3", "formula": "Ga2O3", "defect": "C on a site of O paired with Fe on a site of Ga", "symbol": "C_O–Fe_Ga", "method": "Plane-wave PAW DFT, in a supercell of 170 sites with one k-point away from Γ, Gaussian smearing of 0.01 eV and no symmetry, at 0 K and without vibrations, dispersion or spin–orbit coupling. Each charge starts from its own lowest site, structure and spin, which a search of many sites, rebonded shapes and random moves had found in r²SCAN and HSE06, without strain and with an older build. HSE06 relaxed the atoms to 0.005 eV/Å without strain, and to 0.01 at each strain of the series. DD-r²SCAN and r²SCAN each moved the atoms again, without strain. Each method has its own lattice and elastic constants, and its cutoff's middle is 510 eV in HSE06, 570 eV in DD-r²SCAN and 570 eV in r²SCAN. DD-r²SCAN is a dielectric-dependent global hybrid on r²SCAN, whose 26.5% of exact exchange is the inverse of r²SCAN's optical permittivity. G₀W₀ gives only the slope of the host's gap, on r²SCAN's orbitals and lattice and among 4×2×2 k-points, and warned that its gap or screening isn't converged. Each relaxed cell was searched for lower electronic states, with an open shell's net spin held. A strained one starts from the unstrained structure and magnetic order, so another form may come lower under strain. Dipoles come from the stress less the perfect supercell's, averaged over the defect's own symmetry. Charged formation energies have Kumagai and Oba's correction, with r²SCAN's static permittivity and its slope in the strain. Their dipoles take the band edge's own slope, in place of the program's estimated offset.", "known_error": "Against measurements, and as a share of their mean size, HSE06 missed the volumes of 12 dopants in Si, Ge, GaAs and diamond by 20% on average, the pressure shifts of 16 levels in Si, Ge, GaAs and InP by 19%, and the traceless dipoles of 6 defects in Si and diamond by 26%, with every clear sign right. Most of those levels' shifts are largely the band's own. No other host was checked, and so no oxide or nitride.", "definitions": "Strain and stress are positive in tension. The conventional cell's a lies along x and its b in the plane of x and y, and tensors are listed as xx, yy, zz, yz, xz and xy. The elastic dipole is minus the formation energy's slope in the strain, with the atoms' chemical potentials fixed. The relaxation volume is that energy's slope in the pressure, where 1 Å³ is 6.24 meV/GPa. It's the crystal's change of volume at a fixed number of sites. An atom's listed neighbours are only its nearest, and may leave out bonds that are over about a tenth longer. A charged defect's values depend on where its electrons go, and have the Fermi level tied to the valence band's top unless they name the conduction band. Where a strain splits either edge, dipoles and slopes take its mean, while the series takes the highest valence state and the lowest conduction one. Under biaxial strain the crystal is a film on the named plane with a free face, and under uniaxial stress a bar along the named direction with free sides, both by linear elasticity. The values hold only for the printed form and its copies under the host's symmetry. Any form on an unlike site or along an unlike bond wasn't strained, though it can lie close in energy and have slopes of the other sign.", "notes": ["At the charge 0: In the search this pair lay above its separated parts at every Fermi level, so it isn't bound, and would last only while they can't move.", "By the search it can also take the charge -2, +3, +5 and +6, at which it wasn't strained.", "All the methods share a supercell and k-point that needn't have the host's symmetry. Where an unpaired electron has nearly equal orbitals to choose from, that can pick one or turn the dipole."], "host_crystal": {"space_group": "C2/m", "a_b_c_Å": {"HSE06": [12.279, 3.042, 5.808], "DD-r²SCAN": [12.163, 3.017, 5.77], "r²SCAN": [12.256, 3.04, 5.809]}, "β_in_HSE06_degrees": 103.8, "volume_per_atom_Å3": {"HSE06": 10.53, "DD-r²SCAN": 10.28, "r²SCAN": 10.51}, "bulk_modulus_GPa": {"HSE06": 181, "DD-r²SCAN": 197, "r²SCAN": 181}, "elastic_constants_in_HSE06_GPa": {"C11": 246, "C12": 127, "C13": 135, "C15": -19, "C22": 357, "C23": 81, "C25": 14, "C33": 358, "C35": 8, "C44": 52, "C46": 18, "C55": 76, "C66": 99}, "band_gap_eV": {"HSE06": 4.19, "DD-r²SCAN": 5.74, "r²SCAN": 3.02}, "gap_under_pressure_meV_per_GPa": {"HSE06": 46.3, "DD-r²SCAN": 44.7, "r²SCAN": 45.0, "G₀W₀": 53.8}, "dipole_to_add_per_unit_charge_for_the_conduction_band_in_HSE06_eV": [8.4, 7.8, 9.0, 0.0, -0.6, 0.0]}, "states": [{"charge": 1, "net_spin_μB": 4, "structure_in_HSE06": {"point_group_within_0.04_Å": "m", "in_words": "One C has 1 O at 1.44 Å, 2 Ga at 1.99 to 2.00 Å and 1 Fe at 2.10 Å, and lies 0.73 Å from a site of O, which in the perfect crystal has 3 neighbours at a mean 1.87 Å. One Fe has 5 O at 1.93 to 2.11 Å and 1 C at 2.10 Å, and lies on a site of Ga, which in the perfect crystal has 6 neighbours at a mean 2.00 Å. The host's other largest moves are O by 0.66 Å. The largest moments, in μB, are 3.92 on Fe, -0.32 on C, 0.13 on O and 0.13 on O.", "nearest_atoms_Å": ["C -1.03 0.00 0.19", "Fe 1.03 0.00 -0.19", "O -1.25 0.00 1.60", "O 1.23 1.52 -1.36", "O 1.24 -1.52 -1.37", "Ga -1.87 1.56 -0.73", "Ga -1.86 -1.56 -0.73", "O 2.93 0.00 0.48", "O 0.90 -1.57 1.20", "O 0.90 1.57 1.21"]}, "Bader_charges_and_volumes_in_HSE06": "C -0.38 e and 10.5 Å³; Fe +1.82 e and 7.9 Å³; the perfect host's Ga +2.01 e and 7.7 Å³; the perfect host's O -1.34 e and 12.4 Å³", "elastic_dipole_eV": {"HSE06": [11.6, 10.2, -4.8, 0.0, 0.6, 0.0], "DD-r²SCAN": [13.2, 11.5, -4.5, 0.0, 0.8, 0.0], "r²SCAN": [9.4, 8.8, -4.9, 0.0, 0.7, 0.0]}, "relaxation_volume_Å3": {"HSE06": 5.9, "DD-r²SCAN": 6.5, "r²SCAN": 4.8}, "relaxation_volume_with_the_Fermi_level_at_the_conduction_band_Å3": {"HSE06": 13.4, "DD-r²SCAN": 13.6, "r²SCAN": 12.0}, "slopes_of_the_formation_energy": {"meV_per_%_of_biaxial_strain": {"(0 0 1)": {"HSE06": -248, "DD-r²SCAN": -276, "r²SCAN": -215}}, "meV_per_%_of_strain_under_uniaxial_stress": {"[1 0 0]": {"HSE06": -103, "DD-r²SCAN": -116, "r²SCAN": -88}}}}, {"charge": 0, "net_spin_μB": 5, "structure_in_HSE06": {"point_group_within_0.04_Å": "m", "in_words": "One C has 1 O at 1.56 Å, 2 Ga at 1.94 to 1.95 Å and 1 Fe at 2.03 Å, and lies 0.64 Å from a site of O, which in the perfect crystal has 3 neighbours at a mean 1.87 Å. One Fe has 5 O at 1.97 to 2.20 Å and 1 C at 2.03 Å, and lies on a site of Ga, which in the perfect crystal has 6 neighbours at a mean 2.00 Å. The host's other largest moves are O by 0.60 Å. The largest moments, in μB, are 4.15 on Fe, 0.18 on C, 0.13 on O and 0.13 on O.", "nearest_atoms_Å": ["C -1.00 0.00 0.17", "Fe 1.00 0.00 -0.17", "O -1.34 0.00 1.69", "Ga -1.89 1.51 -0.67", "Ga -1.89 -1.51 -0.68", "O 1.32 1.56 -1.32", "O 1.32 -1.56 -1.32", "O 2.92 -0.01 0.58", "O 0.91 -1.64 1.30", "O 0.90 1.63 1.30"]}, "Bader_charges_and_volumes_in_HSE06": "C -0.79 e and 11.3 Å³; Fe +1.79 e and 8.2 Å³", "elastic_dipole_eV": {"HSE06": [13.4, 10.6, -4.1, 0.0, 0.2, 0.0], "DD-r²SCAN": [14.7, 11.5, -3.9, 0.0, 0.4, 0.0], "r²SCAN": [13.1, 10.6, -3.9, 0.0, 0.3, 0.0]}, "relaxation_volume_Å3": {"HSE06": 6.9, "DD-r²SCAN": 7.1, "r²SCAN": 6.9}, "slopes_of_the_formation_energy": {"meV_per_%_of_biaxial_strain": {"(0 0 1)": {"HSE06": -265, "DD-r²SCAN": -287, "r²SCAN": -262}}, "meV_per_%_of_strain_under_uniaxial_stress": {"[1 0 0]": {"HSE06": -116, "DD-r²SCAN": -128, "r²SCAN": -113}}}}, {"charge": -1, "net_spin_μB": 4, "structure_in_HSE06": {"point_group_within_0.04_Å": "m", "in_words": "One C has 1 Fe at 1.86 Å and 2 Ga at 1.89 Å, and lies on a site of O, which in the perfect crystal has 3 neighbours at a mean 1.87 Å. One Fe has 1 C at 1.86 Å and 5 O at 2.02 to 2.22 Å, and lies on a site of Ga, which in the perfect crystal has 6 neighbours at a mean 2.00 Å. The largest moments, in μB, are 3.97 on Fe, -0.35 on C, 0.10 on O and 0.10 on O.", "nearest_atoms_Å": ["C -0.92 0.00 -0.12", "Fe 0.92 0.00 0.11", "Ga -1.97 -1.54 -0.45", "Ga -1.97 1.54 -0.45", "O 1.40 1.61 -1.02", "O 1.40 -1.61 -1.02", "O 2.88 0.00 0.91", "O 0.82 1.62 1.62", "O 0.82 -1.63 1.62"]}, "Bader_charges_and_volumes_in_HSE06": "C -1.21 e and 13.8 Å³; Fe +1.70 e and 8.2 Å³", "elastic_dipole_eV": {"HSE06": [8.6, 10.8, 4.2, 0.0, 0.5, 0.0], "DD-r²SCAN": [9.3, 11.5, 4.9, 0.0, 0.5, 0.0], "r²SCAN": [8.5, 10.6, 4.1, 0.0, 0.7, 0.0]}, "relaxation_volume_Å3": {"HSE06": 7.1, "DD-r²SCAN": 7.1, "r²SCAN": 7.1}, "relaxation_volume_with_the_Fermi_level_at_the_conduction_band_Å3": {"HSE06": -0.3, "DD-r²SCAN": 0.0, "r²SCAN": -0.2}, "slopes_of_the_formation_energy": {"meV_per_%_of_biaxial_strain": {"(0 0 1)": {"HSE06": -169, "DD-r²SCAN": -178, "r²SCAN": -167}}, "meV_per_%_of_strain_under_uniaxial_stress": {"[1 0 0]": {"HSE06": -42, "DD-r²SCAN": -45, "r²SCAN": -43}}}}], "levels": [{"transition": "(+1/0)", "above_the_valence_band_eV": {"HSE06": 2.69, "DD-r²SCAN": 3.39, "r²SCAN": 2.08}, "growth_of_its_distance_from_the_valence_band_meV_per_GPa": {"HSE06": 6, "DD-r²SCAN": 4, "r²SCAN": 13}, "growth_of_its_distance_from_the_conduction_band_meV_per_GPa": {"HSE06": 40, "DD-r²SCAN": 41, "r²SCAN": 32}}, {"transition": "(0/-1)", "above_the_valence_band_eV": {"HSE06": 3.43, "DD-r²SCAN": 4.03, "r²SCAN": 2.26}, "growth_of_its_distance_from_the_valence_band_meV_per_GPa": {"HSE06": 1, "DD-r²SCAN": 0, "r²SCAN": 1}, "growth_of_its_distance_from_the_conduction_band_meV_per_GPa": {"HSE06": 45, "DD-r²SCAN": 45, "r²SCAN": 44}}], "agreement_of_the_methods": "Each of the defect's volumes and slopes has 3 methods. Of the 13 that aren't close to zero, they agree on every sign, and their range is a median 11% of the largest size. They agree on the order of the charges' volumes.", "series_in_HSE06": {"hydrostatic_pressure": {"volume_change_%": [-1.5, 0.0, 1.5], "pressure_GPa": [2.8, 0.0, -2.63], "band_gap_eV": [4.316, 4.19, 4.065], "charge_+1": {"change_in_formation_energy_meV": [99, 0, -101], "the_same_at_the_conduction_band_meV": [225, 0, -226], "mean_distance_from_C_to_its_1_nearest_O_Å": [1.439, 1.436, 1.433], "mean_distance_from_Fe_to_its_5_nearest_O_Å": [2.008, 2.017, 2.026]}, "charge_0": {"change_in_formation_energy_meV": [118, 0, -116], "mean_distance_from_C_to_its_1_nearest_O_Å": [1.561, 1.562, 1.563], "mean_distance_from_Fe_to_its_5_nearest_O_Å": [2.071, 2.081, 2.09]}, "charge_-1": {"change_in_formation_energy_meV": [121, 0, -120], "mean_distance_from_C_to_its_1_nearest_Fe_Å": [1.849, 1.856, 1.864], "mean_distance_from_Fe_to_its_1_nearest_C_Å": [1.849, 1.856, 1.864]}, "(+1/0)_above_the_valence_band_eV": [2.704, 2.685, 2.67], "(0/-1)_above_the_valence_band_eV": [3.429, 3.427, 3.422]}, "biaxial_strain_on_(0 0 1)": {"strain_%": [-2.0, -1.0, 0.0, 1.0, 2.0], "stress_GPa": [-7.17, -3.62, 0.0, 3.62, 7.17], "volume_change_per_unit_strain": 1.39, "band_gap_eV": [4.386, 4.293, 4.19, 4.038, 3.861], "rise_of_the_valence_top_beyond_its_mean_slope_meV": [-2, -1, 0, 41, 98], "charge_+1": {"change_in_formation_energy_meV": [493, 246, 0, -209, -408], "the_same_at_the_conduction_band_meV": [689, 349, 0, -361, -737], "mean_distance_from_C_to_its_1_nearest_O_Å": [1.448, 1.442, 1.436, 1.43, 1.423], "mean_distance_from_Fe_to_its_5_nearest_O_Å": [1.998, 2.007, 2.017, 2.027, 2.038]}, "charge_0": {"change_in_formation_energy_meV": [550, 269, 0, -263, -525], "mean_distance_from_C_to_its_1_nearest_O_Å": [1.565, 1.565, 1.562, 1.559, 1.556], "mean_distance_from_Fe_to_its_5_nearest_O_Å": [2.061, 2.07, 2.081, 2.092, 2.103]}, "charge_-1": {"change_in_formation_energy_meV": [318, 165, 0, -215, -453], "mean_distance_from_C_to_its_1_nearest_Fe_Å": [1.835, 1.846, 1.856, 1.867, 1.877], "mean_distance_from_Fe_to_its_1_nearest_C_Å": [1.835, 1.846, 1.856, 1.867, 1.877]}, "(+1/0)_above_the_valence_band_eV": [2.742, 2.708, 2.685, 2.631, 2.568], "(0/-1)_above_the_valence_band_eV": [3.195, 3.323, 3.427, 3.475, 3.498]}, "uniaxial_stress_along_[1 0 0]": {"strain_%": [-1.0, 0.0, 1.0], "stress_GPa": [-1.6, 0.0, 1.59], "volume_change_per_unit_strain": 0.39, "band_gap_eV": [4.221, 4.19, 4.157], "charge_+1": {"change_in_formation_energy_meV": [104, 0, -100], "the_same_at_the_conduction_band_meV": [135, 0, -133], "mean_distance_from_C_to_its_1_nearest_O_Å": [1.44, 1.436, 1.433], "mean_distance_from_Fe_to_its_5_nearest_O_Å": [2.016, 2.017, 2.017]}, "charge_0": {"change_in_formation_energy_meV": [119, 0, -114], "mean_distance_from_C_to_its_1_nearest_O_Å": [1.565, 1.562, 1.56], "mean_distance_from_Fe_to_its_5_nearest_O_Å": [2.081, 2.081, 2.08]}, "charge_-1": {"change_in_formation_energy_meV": [43, 0, -45], "mean_distance_from_C_to_its_1_nearest_Fe_Å": [1.851, 1.856, 1.862], "mean_distance_from_Fe_to_its_1_nearest_C_Å": [1.851, 1.856, 1.862]}, "(+1/0)_above_the_valence_band_eV": [2.701, 2.685, 2.671], "(0/-1)_above_the_valence_band_eV": [3.35, 3.427, 3.496]}}, "run_times": ["HSE06 relaxation and search for lower states of the perfect supercell, in the DFT code (170 atoms): 29 s on one H200.", "HSE06 relaxation and search for lower states, in the DFT code, 3 runs (170 atoms): 33 to 50 s each on one H100.", "HSE06 relaxations and searches for lower states under strain of the perfect supercell, in the DFT code, 2 runs (170 atoms): 53 to 57 s each on one H200.", "HSE06 relaxations and searches for lower states under strain of the perfect supercell, in the DFT code (170 atoms): 91 s on one H100.", "HSE06 relaxations and searches for lower states under strain, in the DFT code, 3 runs (170 atoms): 207 to 233 s each on one H100.", "DD-r²SCAN relaxation and search for lower states of the perfect supercell, in the DFT code (170 atoms): 42 s on one H200.", "DD-r²SCAN relaxation and search for lower states, in the DFT code, 3 runs (170 atoms): 49 to 53 s each on one H100.", "r²SCAN relaxation and search for lower states of the perfect supercell, in the DFT code (170 atoms): 139 s on 8 vCPUs (AMD EPYC).", "r²SCAN relaxation and search for lower states, in the DFT code, 3 runs (170 atoms): 297 to 449 s each on 8 vCPUs (AMD EPYC 9755)."]}